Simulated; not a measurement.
{"formula": "Mg2MoGa3", "space_group": "Cmcm", "property": "plasma frequency and Fermi velocity", "method": {"name": "r²SCAN", "program": "The DFT code and BoltzTraP2 26.3.1", "known_error": "In our tests on 28 metals, its plasma frequencies missed the measured ones by 13% in the median and were mostly too high, most of all in the magnets Fe and FeSn, at 1.7 and 2.6 times the measured."}, "notes": ["BoltzTraP2 interpolated the bands from 177 irreducible k-points. The sums over the Fermi surface are at 300 K, without spin–orbit coupling. The plasma frequency is Drude's, unscreened. All electrons are taken to have one mean free path λ, which isn't calculated. Correlations that make electrons heavier are left out."], "values": {"plasma_frequency_eV": 3.79, "rms_fermi_velocity_1e5_m_per_s": 6.72, "resistivity_times_mean_free_path_1e-16_ohm_m2": 24.4, "lowest_plasma_frequency_eV": 3.41, "highest_plasma_frequency_eV": 4.32, "resistivity_times_mean_free_path_along_best_axis_1e-16_ohm_m2": 18.5, "resistivity_times_mean_free_path_along_worst_axis_1e-16_ohm_m2": 29.7}, "structure": {"cell": {"a": 5.442, "b": 8.886, "c": 8.661}, "sites": [["Mg", "8f", 0, 0.3197, 0.0697], ["Mo", "4c", 0, 0.8428, 0.25], ["Ga", "4a", 0, 0, 0], ["Ga", "8g", 0.2343, 0.5911, 0.25]], "relaxed_in": "r²SCAN", "starting_structure": "a guess, made by putting other elements into another crystal's structure, and relaxing or resizing it with learned potentials"}, "ground_state": {"method": "r²SCAN", "program": "dft", "energy_above_hull_meV_per_atom": 0, "magnetic_order": "none"}, "notes_on_the_results": {"notes": ["The plasma frequency is 4.32 eV along b, 3.57 along c and 3.41 along a, with a root mean square of 3.79. On their own k-mesh, these sums have 0.21 states per eV and atom at the Fermi level.", "The resistivity times λ is 18.5 × 10⁻¹⁶ Ω m² along b, 28.3 along c and 29.7 along a, with a harmonic mean of 24.4."]}, "run_times": {"this_property": ["r²SCAN single point with band energies, 3 runs (12 atoms, 240 k-points): from 9 s (bands at 78 k-points) to 21 s (bands at 320 k-points) on 16 vCPUs (AMD EPYC), summing to 43 s.", "BoltzTraP2, band interpolation and Boltzmann transport, 2 runs (12 atoms, 5 bands): 6 s (78 irreducible k-points) and 8 s (177 irreducible k-points) on 4 vCPUs (Intel Xeon).", "Together these used 12 vCPU-minutes."]}}